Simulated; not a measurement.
{"series": "Reactions with SiCl3 in the gas: abstraction, at a precursor's Br", "what_changes": "the precursor, which may be a fragment of one or the product of its earlier exchanges, and may never have been made", "about": "These values are gathered from the members' own records, and the series may have further members that aren't given here. A pair of members is compared in the methods that have both. The methods disagree on it if two put it in opposite orders, each by more than any stated margin, and it's otherwise too close to tell if one is within that margin. Signs are counted likewise. A percentage is null where the mean size is within the margin. Agreement between methods doesn't show that they're right.", "quantities": [{"quantity": "the reaction's enthalpy at 298 K, in kJ/mol", "methods_and_checks": ["Single points in def2-TZVPD in PySCF, on ωB97X-D3(BJ) structures (or in a few cases ωB97X-V's) that the learned potential OrbMol-v2 proposed, with harmonic thermal terms. Each is one reaction of free molecules in the gas, which was listed by rule, and the pair may react faster in another way. Against measurements on small molecules, ωB97M-V missed three of our five marks. Its reaction enthalpies are off by 7 kJ/mol on average (8%) in 27 cases with no transition metal, which passed, and by 20 (24%) in 14 with one, which missed. Its 16 rates of abstraction are off threefold on average, which passed. Its 12 other rates are off twentyfold, and their changes between like cases by 106%, which missed. The worst are its only two of transition metals: Ti(NMe2)4 with NH3 is ten million times too slow, for no known reason, and Fe(CO)4 with H2, which changes spin, 20,000 times too fast. Its 20 activation energies are off by 7 kJ/mol (42%), which missed. In that order CCSD(T), which lacks that Ti case, is off by 6%, 16%, elevenfold, eightfold and 21%. Four more cases have no calculated rate. Nearly all the rates are of silanes and germanes, and none is of Mo, W, Ru, Rh or Ir, nor of an exchange between centres, a silylation, an addition to an oxo or a transfer of O."], "members": [{"member": "BBr3 + SiCl3 → BBr2 + SiBrCl3", "ωB97M-V": 32.1, "PW6B95-D3(BJ)": 34.1, "PBE0-D3(BJ)": 34.5, "r²SCAN-D4": 29.7}, {"member": "MoBr4 + SiCl3 → MoBr3 + SiBrCl3 (MoBr4 as a triplet) (MoBr3 as a quartet)", "note": "Its own record has doubts.", "ωB97M-V": -126.6, "PW6B95-D3(BJ)": -90.9, "PBE0-D3(BJ)": -93.7, "r²SCAN-D4": -73.7}, {"member": "MoO2Br2 + SiCl3 → MoO2Br + SiBrCl3", "note": "Its own record has doubts.", "ωB97M-V": -53.4, "PW6B95-D3(BJ)": -28.0, "PBE0-D3(BJ)": -23.5, "r²SCAN-D4": -3.2}, {"member": "NbBr5 + SiCl3 → NbBr4 + SiBrCl3", "ωB97M-V": -204.6, "PW6B95-D3(BJ)": -166.1, "PBE0-D3(BJ)": -165.6, "r²SCAN-D4": -141.5}, {"member": "ScBr3 + SiCl3 → ScBr2 + SiBrCl3", "ωB97M-V": 20.0, "PW6B95-D3(BJ)": 46.0, "PBE0-D3(BJ)": 50.5, "r²SCAN-D4": 79.8}, {"member": "SiBr4 + SiCl3 → SiBr3 + SiBrCl3", "ωB97M-V": -15.7, "PW6B95-D3(BJ)": -16.0, "PBE0-D3(BJ)": -15.2, "r²SCAN-D4": -15.9}, {"member": "TaBr5 + SiCl3 → TaBr4 + SiBrCl3", "note": "Its own record has doubts.", "ωB97M-V": -133.9, "PW6B95-D3(BJ)": -101.7, "PBE0-D3(BJ)": -103.5, "r²SCAN-D4": -88.8}, {"member": "TiBr4 + SiCl3 → TiBr3 + SiBrCl3", "note": "Its own record has doubts.", "ωB97M-V": -114.5, "PW6B95-D3(BJ)": -80.5, "PBE0-D3(BJ)": -75.6, "r²SCAN-D4": -36.8}, {"member": "WBr5 + SiCl3 → WBr4 + SiBrCl3 (WBr4 as a triplet)", "note": "Its own record has doubts.", "ωB97M-V": -223.4, "PW6B95-D3(BJ)": -189.3, "PBE0-D3(BJ)": -191.1, "r²SCAN-D4": -179.2}], "agreement": {"margin": 4.0, "all methods": {"on_each_member's_sign": {"agree": 8, "disagree": 0, "too_close_to_tell": 1}, "on_each_pair's_order": {"agree": 34, "disagree": 2}}, "PW6B95-D3(BJ) against ωB97M-V": {"on_each_member's_sign": {"agree": 9, "disagree": 0}, "on_each_pair's_order": {"agree": 35, "disagree": 1}, "mean_difference": 25.3, "mean_absolute_difference_as_percent_of_the_mean_size": 24.7, "mean_absolute_difference_in_changes_between_members_as_percent_of_their_mean_size": 14.0}, "PBE0-D3(BJ) against ωB97M-V": {"on_each_member's_sign": {"agree": 9, "disagree": 0}, "on_each_pair's_order": {"agree": 35, "disagree": 1}, "mean_difference": 26.3, "mean_absolute_difference_as_percent_of_the_mean_size": 25.6, "mean_absolute_difference_in_changes_between_members_as_percent_of_their_mean_size": 13.5}, "r²SCAN-D4 against ωB97M-V": {"on_each_member's_sign": {"agree": 8, "disagree": 0, "too_close_to_tell": 1}, "on_each_pair's_order": {"agree": 34, "disagree": 2}, "mean_difference": 43.4, "mean_absolute_difference_as_percent_of_the_mean_size": 42.8, "mean_absolute_difference_in_changes_between_members_as_percent_of_their_mean_size": 27.4}}}, {"quantity": "the enthalpy of the fastest path's highest saddle over the free reactants at 298 K, in kJ/mol", "methods_and_checks": ["Single points in def2-TZVPD in PySCF, on ωB97X-D3(BJ) structures (or in a few cases ωB97X-V's) that the learned potential OrbMol-v2 proposed, with harmonic thermal terms. Each is one reaction of free molecules in the gas, which was listed by rule, and the pair may react faster in another way. Against measurements on small molecules, ωB97M-V missed three of our five marks. Its reaction enthalpies are off by 7 kJ/mol on average (8%) in 27 cases with no transition metal, which passed, and by 20 (24%) in 14 with one, which missed. Its 16 rates of abstraction are off threefold on average, which passed. Its 12 other rates are off twentyfold, and their changes between like cases by 106%, which missed. The worst are its only two of transition metals: Ti(NMe2)4 with NH3 is ten million times too slow, for no known reason, and Fe(CO)4 with H2, which changes spin, 20,000 times too fast. Its 20 activation energies are off by 7 kJ/mol (42%), which missed. In that order CCSD(T), which lacks that Ti case, is off by 6%, 16%, elevenfold, eightfold and 21%. Four more cases have no calculated rate. Nearly all the rates are of silanes and germanes, and none is of Mo, W, Ru, Rh or Ir, nor of an exchange between centres, a silylation, an addition to an oxo or a transfer of O."], "members": [{"member": "BBr3 + SiCl3 → BBr2 + SiBrCl3", "ωB97M-V": 45.7, "PW6B95-D3(BJ)": 38.8, "PBE0-D3(BJ)": 34.7, "r²SCAN-D4": 36.7}, {"member": "MoBr4 + SiCl3 → MoBr3 + SiBrCl3 (MoBr4 as a triplet) (MoBr3 as a quartet)", "note": "Its own record has doubts.", "ωB97M-V": -34.8, "PW6B95-D3(BJ)": -28.4, "PBE0-D3(BJ)": -24.0, "r²SCAN-D4": -1.7}, {"member": "MoO2Br2 + SiCl3 → MoO2Br + SiBrCl3", "note": "Its own record has doubts.", "ωB97M-V": -15.3, "PW6B95-D3(BJ)": -16.9, "PBE0-D3(BJ)": -15.3, "r²SCAN-D4": -2.9}, {"member": "SiBr4 + SiCl3 → SiBr3 + SiBrCl3", "ωB97M-V": 35.7, "PW6B95-D3(BJ)": 22.9, "PBE0-D3(BJ)": 17.3, "r²SCAN-D4": 14.9}], "agreement": {"margin": 4.0, "all methods": {"on_each_member's_sign": {"agree": 2, "disagree": 0, "too_close_to_tell": 2}, "on_each_pair's_order": {"agree": 5, "disagree": 0, "too_close_to_tell": 1}}, "PW6B95-D3(BJ) against ωB97M-V": {"on_each_member's_sign": {"agree": 4, "disagree": 0}, "on_each_pair's_order": {"agree": 6, "disagree": 0}, "mean_difference": -3.73, "mean_absolute_difference_as_percent_of_the_mean_size": 21.1, "mean_absolute_difference_in_changes_between_members_as_percent_of_their_mean_size": 21.5}, "PBE0-D3(BJ) against ωB97M-V": {"on_each_member's_sign": {"agree": 4, "disagree": 0}, "on_each_pair's_order": {"agree": 6, "disagree": 0}, "mean_difference": -4.65, "mean_absolute_difference_as_percent_of_the_mean_size": 30.6, "mean_absolute_difference_in_changes_between_members_as_percent_of_their_mean_size": 33.7}, "r²SCAN-D4 against ωB97M-V": {"on_each_member's_sign": {"agree": 2, "disagree": 0, "too_close_to_tell": 2}, "on_each_pair's_order": {"agree": 5, "disagree": 0, "too_close_to_tell": 1}, "mean_difference": 3.92, "mean_absolute_difference_as_percent_of_the_mean_size": 57.3, "mean_absolute_difference_in_changes_between_members_as_percent_of_their_mean_size": 62.6}}}]}